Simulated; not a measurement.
{"material": "amorphous Si₇₉Mg₂₁ oxide", "family": "silicate, aluminate and oxynitride glasses", "design": {"Al": 0, "Mg": 21, "Sr": 0, "La": 0, "Y": 0, "Sc": 0, "Ta": 0, "Ti": 0, "nitrogen": 0}, "nominal_atomic_percent": {"Si": 28.32, "Mg": 7.53, "O": 64.16}, "method": "One small cell of this glass, which a learned potential quenched from the melt. r²SCAN in the DFT code relaxed the atoms without spin, in a cell whose volume the potential had set, and HSE06 was run on the result. A gap lies between a cell's highest filled and lowest empty levels at Γ, so tail and defect states count. The formation energy is from the elements' crystals and O₂ and N₂ molecules, with no correction. The quench is many orders of magnitude faster than any real melt's, and the glass has no hydrogen or pores, so a deposited film may be denser or lighter. This composition may crystallise or unmix when it is really melted.", "check_against_measurements": "None of these values has been checked against measurements.", "atoms_in_the_cell": {"Mg": 6, "O": 52, "Si": 23}, "shows_crystalline_order": false, "formation_energy_ev_per_atom": -2.875, "r2scan_gap_ev": 3.983, "hse06_gap_ev": 5.089, "relaxation": {"converged": true, "steps": 7, "energy_change_ev": -0.164, "largest_force_left_ev_per_angstrom": 0.043}, "structure_from_the_learned_potential": {"cubic_cell_side_angstrom": 10.51, "positions_angstrom": {"Mg": [[10.085, 7.977, 0.786], [5.665, 4.913, 6.455], [4.568, 9.456, 1.515], [7.525, 9.361, 1.275], [0.615, 9.77, 8.654], [7.117, 2.438, 7.197]], "O": [[9.411, 2.507, 10.111], [5.208, 2.872, 7.154], [6.539, 6.629, 6.45], [2.637, 5.812, 1.272], [7.516, 4.057, 6.149], [6.892, 8.68, 8.214], [6.973, 2.52, 0.037], [8.432, 8.209, 10.314], [2.679, 6.819, 9.01], [2.669, 1.965, 3.618], [5.736, 5.702, 3.19], [7.933, 0.097, 9.818], [1.486, 3.105, 10.316], [3.861, 0.545, 6.896], [9.47, 9.304, 8.037], [3.983, 5.439, 7.103], [2.93, 9.799, 2.988], [5.362, 6.107, 0.706], [8.347, 1.705, 2.038], [4.391, 3.933, 1.697], [2.663, 9.06, 5.481], [2.78, 1.092, 1.158], [9.248, 10.315, 4.579], [7.896, 6.491, 1.874], [7.945, 0.894, 6.637], [1.744, 4.519, 3.438], [2.472, 9.221, 8.119], [3.737, 4.643, 9.681], [1.956, 3.25, 5.771], [3.683, 8.811, 0.017], [9.308, 9.262, 2.099], [4.18, 3.94, 4.35], [1.596, 4.817, 7.901], [6.967, 0.806, 4.16], [6.45, 3.168, 3.179], [5.941, 0.167, 0.871], [1.063, 0.917, 9.575], [8.859, 4.186, 1.466], [3.516, 1.848, 9.152], [0.61, 0.594, 2.748], [0.089, 6.181, 2.126], [6.028, 8.255, 2.096], [7.053, 9.1, 5.585], [8.831, 2.762, 4.343], [10.161, 4.443, 6.026], [2.407, 7.115, 3.477], [5.836, 1.023, 8.719], [0.632, 8.793, 3.878], [4.778, 8.572, 6.849], [8.861, 5.283, 3.978], [1.05, 8.528, 10.16], [0.241, 2.674, 7.821]], "Si": [[2.206, 0.777, 2.66], [4.02, 5.159, 0.66], [1.712, 5.907, 2.595], [8.222, 9.148, 8.999], [3.483, 9.471, 6.825], [2.392, 1.73, 10.255], [8.392, 2.782, 0.812], [2.615, 3.435, 4.31], [4.543, 1.636, 7.913], [5.201, 4.165, 3.093], [2.562, 8.292, 9.577], [2.212, 8.646, 4.003], [8.799, 4.173, 5.187], [10.119, 9.908, 3.31], [0.892, 3.836, 6.852], [0.299, 2.415, 9.394], [7.633, 2.097, 3.468], [6.367, 8.159, 6.753], [6.253, 6.678, 1.969], [6.579, 0.957, 10.151], [3.072, 5.413, 8.361], [7.818, 10.501, 5.352], [9.061, 5.495, 2.405]]}}, "structure_relaxed_by_dft": {"cubic_cell_side_angstrom": 10.51, "positions_angstrom": {"Mg": [[10.075, 7.978, 0.743], [5.705, 5.015, 6.509], [4.588, 9.489, 1.513], [7.533, 9.336, 1.225], [0.618, 9.715, 8.611], [7.043, 2.425, 7.119]], "O": [[9.463, 2.505, 10.14], [5.15, 2.874, 7.182], [6.627, 6.668, 6.473], [2.62, 5.815, 1.257], [7.471, 4.06, 6.128], [6.887, 8.718, 8.228], [7.012, 2.523, 0.003], [8.435, 8.194, 10.287], [2.784, 6.829, 9.062], [2.599, 1.973, 3.631], [5.726, 5.698, 3.175], [7.956, 0.076, 9.848], [1.527, 3.055, 10.33], [3.878, 0.516, 6.91], [9.465, 9.295, 8.011], [3.977, 5.467, 7.073], [2.913, 9.803, 3.021], [5.314, 6.146, 0.695], [8.343, 1.688, 2.038], [4.378, 3.944, 1.674], [2.681, 9.028, 5.498], [2.783, 1.056, 1.19], [9.227, 10.349, 4.562], [7.878, 6.481, 1.864], [7.986, 0.936, 6.628], [1.734, 4.536, 3.443], [2.476, 9.197, 8.12], [3.749, 4.619, 9.65], [1.963, 3.304, 5.784], [3.663, 8.904, 0.026], [9.303, 9.226, 2.095], [4.173, 3.922, 4.32], [1.59, 4.851, 7.923], [6.946, 0.837, 4.178], [6.457, 3.178, 3.131], [5.953, 0.198, 0.874], [1.064, 0.885, 9.563], [8.851, 4.172, 1.485], [3.545, 1.772, 9.195], [0.584, 0.56, 2.73], [0.071, 6.179, 2.115], [6.03, 8.262, 2.093], [7.041, 9.139, 5.602], [8.814, 2.785, 4.331], [10.126, 4.432, 6.059], [2.392, 7.13, 3.449], [5.882, 1.01, 8.69], [0.61, 8.791, 3.922], [4.786, 8.529, 6.871], [8.851, 5.302, 3.996], [1.053, 8.501, 10.137], [0.283, 2.681, 7.835]], "Si": [[2.172, 0.761, 2.676], [4.006, 5.162, 0.628], [1.702, 5.911, 2.581], [8.237, 9.139, 8.983], [3.509, 9.436, 6.848], [2.399, 1.662, 10.266], [8.406, 2.764, 0.818], [2.607, 3.45, 4.316], [4.556, 1.6, 7.928], [5.193, 4.163, 3.068], [2.577, 8.301, 9.601], [2.19, 8.641, 4.027], [8.773, 4.178, 5.194], [10.09, 9.885, 3.314], [0.887, 3.868, 6.868], [0.337, 2.395, 9.406], [7.628, 2.1, 3.462], [6.392, 8.181, 6.773], [6.231, 6.684, 1.955], [6.608, 0.949, 10.135], [3.088, 5.425, 8.342], [7.81, 0.02, 5.365], [9.034, 5.492, 2.417]]}}, "run_times": ["a learned potential's quench at 7 K/ps in LAMMPS, 4 melts to a run, 4 runs (399 atoms): 4,637 to 5,156 s each on 4 vCPUs (AMD EPYC).", "a learned potential's quench of 6 small cells in LAMMPS (81 atoms): 271 s on 4 vCPUs (AMD EPYC).", "r²SCAN relaxation, 6 runs (78 to 81 atoms): 20 to 71 s each on 16 vCPUs (AMD EPYC, Intel Xeon).", "r²SCAN single point, 6 runs (78 to 81 atoms): 6 to 17 s each on 16 vCPUs (AMD EPYC, Intel Xeon).", "HSE06 single point, 6 runs (78 to 81 atoms): 14 to 53 s each on 16 vCPUs (AMD EPYC, Intel Xeon)."]}